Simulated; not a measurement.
{"material": "R-3 ZnPdF₆(01-12) on R-3c Ga₂O₃(01-12)", "family": "junctions of semiconductors and insulators", "design": {"substrate": "Ga2O3 R-3c", "film": "ZnPdF6", "fit": 1}, "method": "One abrupt interface between two stoichiometric slabs in vacuum, at 0 K, with the film strained to the substrate. Indices are on the axes of each space group's standard setting. Each crystal was relaxed beforehand in r²SCAN+rVV10 in VASP. The learned potential PET-MAD ranked its faces and endings, and with D3 chose the arrangement, and but for magnetic metals and some other magnets set the film's thinning and inner displacements and each slab's far face, which DFT holds as they are. r²SCAN+rVV10 in our DFT code (PAW, 480 eV, dipole correction) relaxed up to 6 Å on each side of the interface, and the same atoms of each slab alone, for up to three pairs of endings. The values are those of the pair with the highest work of separation less the cost of its two cuts, which is the potential's less what the bare slabs gain in DFT. Band edges are those of the unstrained bulk crystals in HSE06, plus any spin–orbit shift from r²SCAN in VASP, lined up by the atoms' potentials in each slab's middle, and followed to the interface along any field there.", "check_against_measurements": {"summary": "The valence offsets were compared with published measurements on 103 pairs, whatever face was measured, and the conduction offsets on 40, many of them derived from measured gaps. They were 0.91 and 0.93 eV off (root mean square). Half of the valence offsets were within 0.38 eV, but 19 missed by over 1 eV, and the worst by 3.9 eV. Sorted afterwards, those with a face that is said to be made neutral by a partly filled plane, or with a warning of a field, did no better than predicting no change, and those with a gap of over 6 eV were about 1.2 eV off. The work and the dipole are unchecked. About a fifth of the library was added after this comparison: most of its magnets, ordered alloys and semimetals, every crystal of over 24 atoms, and those with Pr, Nd or a noble gas.", "properties": {"valence offset": {"bar": "missed, with a mean error in a change of 0.92 eV, against a bar of 0.35 and 1.76 for predicting no change", "least_change_taken_as_resolved": "0.95 eV"}, "conduction offset": {"bar": "missed, with a mean error in a change of 0.70 eV, against a bar of 0.35 and 1.42 for predicting no change", "least_change_taken_as_resolved": "0.95 eV"}}}, "known_limit": "Our DFT code often warns that a k-mesh, which is shifted off Γ, lacks the crystal's symmetry. For 107 bulk crystals with that warning, the HSE06 gaps were within 0.1 eV of VASP's. Its effect on the slabs is untested.", "warnings": ["Nothing tests how far the two crystals would react in time, or whether this interface could be grown. Other faces, endings or oxygen contents can give very different values."], "caution": "Some of these results are doubtful; see the notes after them.", "substrate": {"formula": "Ga2O3", "space_group": "R-3c", "lattice_lengths_A": [4.985, 4.985, 13.421], "face": "(01-12)", "cells_in_the_ending": 1, "outer_planes_before_relaxing": "O₂, Ga₂ at 0.3 Å, O₂ at 1.1 Å, Ga₂ at 1.9 Å", "on_the_relaxed_bare_face": "each element's outermost atom lies at a depth of 0.0 Å for O and 0.4 Å for Ga", "hse06_gap_eV": 4.63, "r2scan_rvv10_gap_without_spin_orbit_coupling_eV": 3.53, "spin_orbit_coupling_included": true, "bare_ionisation_energy_eV": 8.15, "bare_electron_affinity_eV": 3.52}, "film": {"formula": "ZnPdF6", "space_group": "R-3", "lattice_lengths_A": [4.864, 4.864, 13.649], "face": "(01-12)", "cells_in_the_ending": 1, "outer_planes_before_relaxing": "F, F₂ at 1.2 Å, ZnPd at 1.7 Å, F₂ at 2.3 Å (the cut goes through a plane of F₂, and leaves it partly filled, with F)", "on_the_relaxed_bare_face": "each element's outermost atom lies at a depth of 0.0 Å for F, 1.7 Å for Pd and 1.9 Å for Zn", "note": "The lattice lengths are the unstrained crystal's, and the bare levels the strained film's.", "hse06_gap_eV": 3.9, "r2scan_rvv10_gap_without_spin_orbit_coupling_eV": 2.19, "spin_orbit_coupling_included": true, "bare_ionisation_energy_eV": 10.99, "bare_electron_affinity_eV": 7.08}, "fit": "1 cell of ZnPdF₆(01-12) on 1 of Ga₂O₃(01-12), with [2-1-10] along [2-1-10], in 26.5 Å² and 98 atoms; the film is strained by +2.5% and −0.5% in the plane and +0.0% along its normal", "values": {"valence_offset_eV": -0.6, "conduction_offset_eV": -1.33, "work_of_separation_J_per_m2": 1.01, "shortest_distance_across_A": 1.88, "interface_dipole_eV": 2.23, "alignment": "staggered (type II), with the lower conduction edge in ZnPdF₆ and the higher valence edge in Ga₂O₃"}, "standard_errors": {}, "definitions": {"valence_offset_eV": "The film's valence edge less the substrate's.", "conduction_offset_eV": "The film's conduction edge less the substrate's.", "work_of_separation_J_per_m2": "The energy to part the interface into two relaxed slabs, with the film still strained.", "shortest_distance_across_A": "The shortest distance between an atom of the substrate and one of the film.", "interface_dipole_eV": "How far joining raises the film's levels against the substrate's, from where a common vacuum level puts them."}, "search": ["the learned potential PET-MAD, with D3's dispersion, relaxed 32 placings, and has a work of separation of 0.97 J/m² for this one", "Ga₂O₃ ends, before relaxing and in one cell of its face, in O₂, Ga₂ at 0.3 Å, O₂ at 1.1 Å, Ga₂ at 1.9 Å", "ZnPdF₆ ends, before relaxing and in one cell of its face, in F, F₂ at 1.2 Å, ZnPd at 1.7 Å, F₂ at 2.3 Å (the cut goes through a plane of F₂, and leaves it partly filled, with F)"], "other_endings": [], "bonding": "shortest distance across 1.88 Å (F–Ga, the film's atom first); contacts within 1.17 times their covalent radii and 0.7 Å of both atoms' shortest: F–Ga 3.8 per nm² at 1.88 Å, Zn–O 3.8 per nm² at 2.02 Å", "structure": {"cell_A": [[4.985, 0.0, 0.0], [0.0, 5.32, 0.0], [0.0, 0.0, 53.76]], "symbols": "O O Ga Ga O O Ga Ga O O O O Ga Ga O O Ga Ga O O O O Ga Ga O O Ga Ga O O O O Ga Ga O O Ga Ga O O O O Ga Ga O O Ga Ga O O F F F Zn Pd F F F F F F Zn Pd F F F F F F Zn Pd F F F F F F Zn Pd F F F F F F Zn Pd F F F F F F Zn Pd F F F", "substrate_atoms": 50, "positions_from_the_learned_potential_A": [[0.73, 3.52, 7.13], [1.76, 0.87, 7.12], [2.32, 2.64, 7.55], [0.18, 5.3, 7.55], [4.03, 1.43, 8.11], [3.45, 4.09, 8.11], [4.94, 2.93, 8.93], [2.54, 0.27, 8.93], [1.71, 2.19, 9.36], [0.78, 4.85, 9.36], [3.26, 0.43, 10.71], [4.22, 3.09, 10.71], [0.0, 4.99, 11.08], [2.49, 2.33, 11.08], [1.51, 3.79, 11.84], [0.98, 1.13, 11.84], [2.49, 5.26, 12.6], [4.99, 2.6, 12.6], [4.23, 4.5, 12.94], [3.25, 1.84, 12.94], [0.76, 2.76, 14.37], [1.74, 0.1, 14.37], [2.49, 2.0, 14.71], [4.99, 4.66, 14.71], [4.01, 0.81, 15.47], [3.47, 3.47, 15.47], [4.99, 2.28, 16.23], [2.49, 4.94, 16.23], [1.74, 1.52, 16.57], [0.76, 4.18, 16.57], [3.25, 5.1, 18.0], [4.23, 2.44, 18.0], [4.99, 4.33, 18.34], [2.49, 1.67, 18.34], [1.51, 3.15, 19.06], [0.98, 0.49, 19.05], [2.49, 4.61, 19.87], [4.98, 1.94, 19.86], [4.23, 3.86, 20.21], [3.24, 1.19, 20.19], [0.77, 2.07, 21.56], [1.72, 4.77, 21.59], [2.51, 1.33, 22.01], [4.95, 4.02, 22.01], [3.99, 0.19, 22.8], [3.45, 2.82, 22.76], [0.11, 1.67, 23.39], [2.36, 4.3, 23.47], [1.7, 0.78, 23.84], [0.72, 3.44, 23.73], [2.21, 3.73, 46.64], [4.95, 2.9, 45.44], [0.61, 0.23, 45.45], [4.09, 1.3, 44.73], [1.52, 3.93, 44.92], [2.42, 2.29, 44.4], [3.08, 4.96, 44.42], [0.8, 4.15, 43.1], [4.85, 1.47, 42.94], [2.48, 0.74, 41.8], [3.2, 3.35, 41.78], [1.53, 4.37, 41.25], [4.04, 1.71, 41.21], [4.87, 0.07, 40.68], [0.63, 2.67, 40.66], [3.27, 1.95, 39.47], [2.31, 4.59, 39.39], [4.96, 3.87, 38.2], [0.71, 1.16, 38.19], [4.03, 2.17, 37.64], [1.54, 4.83, 37.64], [2.38, 3.18, 37.09], [3.12, 0.47, 37.08], [0.78, 5.07, 35.89], [4.8, 2.39, 35.8], [2.46, 1.66, 34.61], [3.2, 4.28, 34.6], [1.54, 5.29, 34.06], [4.04, 2.63, 34.06], [4.87, 0.98, 33.51], [0.63, 3.59, 33.5], [3.27, 2.86, 32.31], [2.31, 0.19, 32.22], [4.96, 4.78, 31.03], [0.71, 2.07, 31.02], [4.04, 3.09, 30.49], [1.55, 0.43, 30.48], [2.4, 4.11, 29.91], [3.1, 1.42, 29.89], [0.75, 0.67, 28.74], [4.81, 3.26, 28.57], [2.46, 2.61, 27.27], [3.2, 5.26, 27.44], [1.52, 0.95, 26.96], [4.05, 3.63, 26.86], [4.91, 1.99, 26.19], [0.63, 4.65, 26.34], [3.23, 4.09, 25.18]], "relaxed_positions_A": [[0.73, 3.52, 7.13], [1.76, 0.87, 7.12], [2.32, 2.64, 7.55], [0.18, 5.3, 7.55], [4.03, 1.43, 8.11], [3.45, 4.09, 8.11], [4.94, 2.93, 8.93], [2.54, 0.27, 8.93], [1.71, 2.19, 9.36], [0.78, 4.85, 9.36], [3.26, 0.43, 10.71], [4.22, 3.09, 10.71], [0.0, 4.99, 11.08], [2.49, 2.33, 11.08], [1.51, 3.79, 11.84], [0.98, 1.13, 11.84], [2.49, 5.26, 12.6], [4.99, 2.6, 12.6], [4.23, 4.5, 12.94], [3.25, 1.84, 12.94], [0.76, 2.76, 14.37], [1.74, 0.1, 14.37], [2.49, 2.0, 14.71], [4.99, 4.66, 14.71], [4.01, 0.81, 15.47], [3.47, 3.47, 15.47], [4.99, 2.28, 16.23], [2.49, 4.94, 16.23], [1.74, 1.52, 16.57], [0.76, 4.18, 16.57], [3.25, 5.1, 18.0], [4.23, 2.44, 18.0], [4.99, 4.33, 18.34], [2.49, 1.67, 18.34], [1.51, 3.14, 19.11], [0.98, 0.48, 19.08], [2.47, 4.62, 19.86], [5.0, 1.95, 19.86], [4.21, 3.86, 20.24], [3.26, 1.2, 20.17], [0.75, 2.04, 21.6], [1.68, 4.84, 21.61], [2.52, 1.4, 21.91], [4.88, 4.05, 22.03], [3.91, 0.25, 22.81], [3.38, 2.84, 22.75], [0.07, 1.69, 23.49], [2.28, 4.34, 23.42], [1.58, 0.75, 24.15], [0.66, 3.48, 23.7], [2.22, 3.57, 46.23], [4.96, 2.74, 45.03], [0.61, 0.07, 45.04], [4.09, 1.13, 44.32], [1.53, 3.77, 44.51], [2.42, 2.13, 44.0], [3.08, 4.8, 44.02], [0.8, 3.98, 42.69], [4.85, 1.31, 42.53], [2.49, 0.57, 41.39], [3.2, 3.19, 41.37], [1.53, 4.2, 40.85], [4.04, 1.55, 40.8], [4.87, -0.1, 40.27], [0.63, 2.51, 40.26], [3.27, 1.78, 39.06], [2.31, 4.43, 38.98], [4.96, 3.7, 37.79], [0.71, 0.99, 37.78], [4.04, 2.0, 37.23], [1.55, 4.66, 37.23], [2.38, 3.02, 36.68], [3.12, 0.31, 36.67], [0.78, 4.9, 35.48], [4.8, 2.22, 35.4], [2.47, 1.5, 34.2], [3.2, 4.11, 34.19], [1.54, 5.12, 33.65], [4.04, 2.46, 33.65], [4.87, 0.82, 33.1], [0.63, 3.42, 33.09], [3.27, 2.7, 31.9], [2.31, 0.02, 31.81], [4.96, 4.62, 30.62], [0.71, 1.91, 30.61], [4.04, 2.93, 30.11], [1.55, 0.27, 30.05], [2.38, 3.93, 29.54], [3.11, 1.24, 29.53], [0.87, 0.51, 28.28], [4.78, 2.92, 28.26], [2.37, 2.41, 26.94], [3.21, 5.05, 27.3], [1.65, 0.73, 26.17], [3.98, 3.44, 26.62], [4.68, 1.83, 25.74], [0.6, 4.39, 26.22], [3.18, 4.18, 25.06]], "largest_force_eV_per_A": 0.074}, "notes_on_the_results": {"warnings": ["ZnPdF₆'s bare levels, and so the dipole, are those of its partly filled plane, and may be far from a real surface's. So may the line-up, where the crystals hardly bond."]}, "run_times": ["structure search with the learned potential PET-MAD and D3 (98 atoms): 214 s on 16 vCPUs (Intel Xeon).", "r²SCAN+rVV10 potentials and edges of a bulk crystal in our DFT code, 2 runs (8 to 10 atoms): 5 to 8 s each on 16 vCPUs (AMD EPYC).", "HSE06 band edges of a bulk crystal in our DFT code, 2 runs (8 to 10 atoms): 7 to 15 s each on 16 vCPUs (AMD EPYC).", "r²SCAN+rVV10 relaxation of a slab in our DFT code, 3 runs (48 to 98 atoms): 46 to 718 s each on 16 vCPUs (Intel Xeon).", "r²SCAN+rVV10 single point of a slab in our DFT code, 3 runs (48 to 98 atoms): 27 to 104 s each on 16 vCPUs (Intel Xeon)."]}